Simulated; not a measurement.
{"material": "Pbca ZnAs(001) on C2/m Ca₃V₂O₈(100)", "family": "junctions of semiconductors and insulators", "design": {"substrate": "Ca3V2O8", "film": "ZnAs", "fit": 1}, "method": "One abrupt interface between two stoichiometric slabs in vacuum, at 0 K, with the film strained to the substrate. Indices are on the axes of each space group's standard setting. Each crystal was relaxed beforehand in r²SCAN+rVV10 in VASP. The learned potential PET-MAD ranked its faces and endings, and with D3 chose the arrangement, and but for magnetic metals and some other magnets set the film's thinning and inner displacements and each slab's far face, which DFT holds as they are. r²SCAN+rVV10 in our DFT code (PAW, 480 eV, dipole correction) relaxed up to 6 Å on each side of the interface, and the same atoms of each slab alone, for up to three pairs of endings. The values are those of the pair with the highest work of separation less the cost of its two cuts, which is the potential's less what the bare slabs gain in DFT. Band edges are those of the unstrained bulk crystals in HSE06, plus any spin–orbit shift, lined up by the atoms' potentials in each slab's middle, and followed to the interface along any field there. The spin–orbit shifts of ZnAs are from r²SCAN in VASP.", "check_against_measurements": {"summary": "The valence offsets were compared with published measurements on 103 pairs, whatever face was measured, and the conduction offsets on 40, many of them derived from measured gaps. They were 0.91 and 0.93 eV off (root mean square). Half of the valence offsets were within 0.38 eV, but 19 missed by over 1 eV, and the worst by 3.9 eV. Sorted afterwards, those with a face that is said to be made neutral by a partly filled plane, or with a warning of a field, did no better than predicting no change, and those with a gap of over 6 eV were about 1.2 eV off. The work and the dipole are unchecked. About a fifth of the library was added after this comparison: most of its magnets, ordered alloys and semimetals, every crystal of over 24 atoms, and those with Pr, Nd or a noble gas.", "properties": {"valence offset": {"bar": "missed, with a mean error in a change of 0.92 eV, against a bar of 0.35 and 1.76 for predicting no change", "least_change_taken_as_resolved": "0.95 eV"}, "conduction offset": {"bar": "missed, with a mean error in a change of 0.70 eV, against a bar of 0.35 and 1.42 for predicting no change", "least_change_taken_as_resolved": "0.95 eV"}}}, "known_limit": "Our DFT code often warns that a k-mesh, which is shifted off Γ, lacks the crystal's symmetry. For 107 bulk crystals with that warning, the HSE06 gaps were within 0.1 eV of VASP's. Its effect on the slabs is untested.", "warnings": ["Nothing tests how far the two crystals would react in time, or whether this interface could be grown. Other faces, endings or oxygen contents can give very different values."], "caution": "Some of these results are doubtful; see the notes after them.", "substrate": {"formula": "Ca3V2O8", "space_group": "C2/m", "lattice_lengths_A": [9.512, 5.483, 7.035], "face": "(100)", "cells_in_the_ending": 1, "outer_planes_before_relaxing": "O, CaO at 0.4 Å, V at 1.2 Å, CaO₂ at 1.9 Å (the cut goes through a plane of O₂, and leaves it partly filled, with O)", "on_the_relaxed_bare_face": "each element's outermost atom lies at a depth of 0.0 Å for O, 0.7 Å for Ca and 1.2 Å for V", "hse06_gap_eV": 5.0, "r2scan_rvv10_gap_without_spin_orbit_coupling_eV": 3.83, "spin_orbit_coupling_included": false, "bare_ionisation_energy_eV": 7.62, "bare_electron_affinity_eV": 2.62}, "film": {"formula": "ZnAs", "space_group": "Pbca", "lattice_lengths_A": [5.661, 7.215, 7.531], "face": "(001)", "cells_in_the_ending": 1, "outer_planes_before_relaxing": "Zn₂As₂, Zn₂As₂ at 1.9 Å", "on_the_relaxed_bare_face": "each element's outermost atom lies at a depth of 0.0 Å for As and 0.5 Å for Zn", "note": "The lattice lengths are the unstrained crystal's, and the bare levels the strained film's.", "hse06_gap_eV": 0.91, "r2scan_rvv10_gap_without_spin_orbit_coupling_eV": 0.78, "spin_orbit_coupling_included": true, "bare_ionisation_energy_eV": 4.8, "bare_electron_affinity_eV": 3.89}, "fit": "1 cell of ZnAs(001) on 1 of Ca₃V₂O₈(100), with [100] along [010], in 38.6 Å² and 113 atoms; the film is strained by −2.5% and −3.1% in the plane and +2.1% along its normal", "values": {"valence_offset_eV": 4.16, "conduction_offset_eV": 0.07, "work_of_separation_J_per_m2": 0.9, "shortest_distance_across_A": 2.04, "interface_dipole_eV": 1.34, "alignment": "between types I and II, as the two conduction edges are nearly level"}, "standard_errors": {}, "definitions": {"valence_offset_eV": "The film's valence edge less the substrate's.", "conduction_offset_eV": "The film's conduction edge less the substrate's.", "work_of_separation_J_per_m2": "The energy to part the interface into two relaxed slabs, with the film still strained.", "shortest_distance_across_A": "The shortest distance between an atom of the substrate and one of the film.", "interface_dipole_eV": "How far joining raises the film's levels against the substrate's, from where a common vacuum level puts them."}, "search": ["the learned potential PET-MAD, with D3's dispersion, relaxed 32 placings, and has a work of separation of 1.08 J/m² for this one", "Ca₃V₂O₈ ends, before relaxing and in one cell of its face, in O, CaO at 0.4 Å, V at 1.2 Å, CaO₂ at 1.9 Å (the cut goes through a plane of O₂, and leaves it partly filled, with O)", "ZnAs ends, before relaxing and in one cell of its face, in Zn₂As₂, Zn₂As₂ at 1.9 Å"], "other_endings": [], "bonding": "shortest distance across 2.04 Å (Zn–O, the film's atom first); contacts within 1.17 times their covalent radii and 0.7 Å of both atoms' shortest: Zn–O 5.2 per nm² at 2.04–2.05 Å, As–Ca 5.2 per nm² at 2.88–3.11 Å", "structure": {"cell_A": [[5.483, 0.0, 0.0], [0.0, 7.035, 0.0], [0.0, 0.0, 57.6]], "symbols": "O Ca O V O O Ca O O V O Ca O O Ca O V O O Ca O O V O Ca O O Ca O V O O Ca O O V O Ca O O Ca O V O O Ca O O V O Ca O O Ca O V O O Ca O O V O Ca O Zn Zn As As As As Zn Zn Zn Zn As As As As Zn Zn Zn Zn As As As As Zn Zn Zn Zn As As As As Zn Zn Zn Zn As As As As Zn Zn Zn Zn As As As As Zn Zn", "substrate_atoms": 65, "positions_from_the_learned_potential_A": [[2.1, 4.15, 6.88], [0.08, 4.88, 7.6], [2.01, 1.53, 7.62], [2.57, 3.04, 8.05], [4.17, 6.47, 8.67], [1.27, 6.13, 9.09], [0.23, 1.31, 9.13], [1.57, 3.38, 9.44], [4.31, 3.15, 8.42], [2.83, 6.45, 9.74], [2.69, 0.86, 10.61], [0.07, 4.71, 10.78], [3.13, 5.22, 10.9], [5.31, 2.42, 11.2], [2.81, 2.93, 11.54], [0.07, 6.73, 11.71], [5.48, 1.21, 12.41], [1.4, 4.29, 13.08], [4.08, 4.29, 13.08], [2.74, 6.35, 13.24], [4.08, 1.37, 13.39], [1.4, 1.37, 13.39], [0.0, 4.45, 14.06], [0.0, 5.96, 14.8], [2.74, 2.64, 14.9], [5.48, 3.22, 15.25], [2.74, 0.33, 15.48], [0.0, 0.9, 15.83], [2.74, 4.61, 15.93], [2.74, 6.13, 16.67], [4.14, 2.17, 17.34], [1.34, 2.17, 17.34], [0.0, 4.23, 17.5], [1.34, 6.29, 17.65], [4.14, 6.29, 17.65], [2.74, 2.33, 18.32], [2.74, 3.85, 19.06], [5.48, 0.52, 19.16], [2.74, 1.1, 19.51], [0.0, 5.25, 19.74], [2.74, 5.82, 20.09], [0.0, 2.5, 20.19], [5.48, 4.02, 20.93], [1.4, 0.06, 21.6], [4.08, 0.06, 21.6], [2.74, 2.12, 21.75], [4.08, 4.17, 21.91], [1.4, 4.17, 21.91], [0.01, 0.2, 22.56], [5.45, 1.68, 23.35], [2.69, 5.55, 23.38], [0.15, 6.01, 23.77], [2.48, 3.25, 24.04], [5.41, 3.72, 24.16], [2.82, 0.51, 24.49], [2.69, 2.03, 25.23], [3.96, 5.1, 25.66], [1.27, 5.47, 26.55], [5.32, 0.2, 25.81], [1.31, 2.09, 26.24], [4.21, 2.32, 25.97], [2.94, 5.45, 26.99], [3.71, 6.86, 27.67], [5.47, 3.57, 27.43], [3.17, 4.16, 28.08], [2.1, 6.89, 50.2], [4.76, 3.38, 50.21], [2.77, 4.72, 50.72], [4.09, 1.2, 50.72], [1.33, 3.84, 48.97], [0.04, 0.32, 48.97], [2.53, 1.79, 48.69], [4.33, 5.3, 48.69], [5.07, 1.69, 46.97], [1.79, 5.2, 46.97], [4.03, 3.87, 46.69], [2.83, 0.35, 46.69], [0.07, 4.93, 45.15], [1.3, 1.41, 45.15], [4.57, 0.09, 44.91], [2.28, 3.61, 44.91], [1.83, 0.09, 43.12], [5.03, 3.6, 43.12], [2.81, 4.93, 42.88], [4.05, 1.4, 42.88], [1.3, 3.89, 41.31], [0.07, 0.37, 41.3], [2.29, 1.69, 41.06], [4.57, 5.21, 41.06], [5.03, 1.7, 39.28], [1.83, 5.21, 39.28], [4.04, 3.89, 39.03], [2.81, 0.37, 39.03], [0.07, 4.93, 37.47], [1.3, 1.41, 37.46], [4.57, 0.09, 37.22], [2.28, 3.61, 37.22], [1.83, 0.09, 35.43], [5.03, 3.6, 35.44], [2.81, 4.93, 35.19], [4.05, 1.4, 35.19], [1.31, 3.87, 33.66], [0.07, 0.37, 33.62], [2.31, 1.67, 33.32], [4.58, 5.2, 33.4], [5.07, 1.68, 31.57], [1.86, 5.29, 31.73], [4.07, 3.88, 31.39], [2.78, 0.4, 31.21], [0.19, 4.99, 30.0], [1.17, 1.41, 29.7], [4.55, 7.03, 29.46], [2.25, 3.56, 29.74]], "relaxed_positions_A": [[2.1, 4.15, 6.88], [0.08, 4.88, 7.6], [2.01, 1.53, 7.62], [2.57, 3.04, 8.05], [4.17, 6.47, 8.67], [1.27, 6.13, 9.09], [0.23, 1.31, 9.13], [1.57, 3.38, 9.44], [4.31, 3.15, 8.42], [2.83, 6.45, 9.74], [2.69, 0.86, 10.61], [0.07, 4.71, 10.78], [3.13, 5.22, 10.9], [5.31, 2.42, 11.2], [2.81, 2.93, 11.54], [0.07, 6.73, 11.71], [5.48, 1.21, 12.41], [1.4, 4.29, 13.08], [4.08, 4.29, 13.08], [2.74, 6.35, 13.24], [4.08, 1.37, 13.39], [1.4, 1.37, 13.39], [0.0, 4.45, 14.06], [0.0, 5.96, 14.8], [2.74, 2.64, 14.9], [5.48, 3.22, 15.25], [2.74, 0.33, 15.48], [0.0, 0.9, 15.83], [2.74, 4.61, 15.93], [2.74, 6.13, 16.67], [4.14, 2.17, 17.34], [1.34, 2.17, 17.34], [0.0, 4.23, 17.5], [1.34, 6.29, 17.65], [4.14, 6.29, 17.65], [2.74, 2.33, 18.32], [2.74, 3.85, 19.06], [5.48, 0.52, 19.16], [2.74, 1.1, 19.51], [0.0, 5.25, 19.74], [2.74, 5.82, 20.09], [0.0, 2.5, 20.19], [5.48, 4.02, 20.93], [1.4, 0.06, 21.6], [4.08, 0.06, 21.6], [2.74, 2.12, 21.75], [4.08, 4.17, 21.91], [1.4, 4.17, 21.91], [0.01, 0.2, 22.57], [5.45, 1.71, 23.3], [2.72, 5.5, 23.42], [0.15, 6.02, 23.78], [2.5, 3.19, 24.0], [5.5, 3.69, 24.33], [2.85, 0.48, 24.45], [2.69, 1.99, 25.2], [3.91, 5.05, 25.6], [1.21, 5.31, 26.46], [5.26, 0.11, 25.87], [1.27, 2.07, 26.14], [4.19, 2.27, 25.99], [2.88, 5.35, 26.95], [3.59, 6.78, 27.62], [5.45, 3.43, 27.55], [3.14, 4.08, 28.03], [2.05, 6.93, 50.15], [4.71, 3.41, 50.16], [2.72, 4.76, 50.68], [4.04, 1.24, 50.67], [1.28, 3.87, 48.93], [-0.01, 0.36, 48.92], [2.48, 1.82, 48.64], [4.28, 5.34, 48.64], [5.02, 1.73, 46.92], [1.73, 5.24, 46.92], [3.98, 3.91, 46.64], [2.78, 0.39, 46.64], [0.02, 4.97, 45.1], [1.25, 1.45, 45.1], [4.52, 0.13, 44.86], [2.23, 3.65, 44.86], [1.78, 0.13, 43.07], [4.98, 3.64, 43.08], [2.76, 4.96, 42.83], [4.0, 1.44, 42.83], [1.25, 3.93, 41.26], [0.02, 0.41, 41.26], [2.24, 1.73, 41.02], [4.52, 5.24, 41.01], [4.98, 1.73, 39.23], [1.78, 5.25, 39.23], [3.99, 3.93, 38.99], [2.76, 0.41, 38.99], [0.02, 4.97, 37.42], [1.25, 1.45, 37.42], [4.52, 0.13, 37.18], [2.23, 3.65, 37.17], [1.78, 0.13, 35.38], [4.98, 3.64, 35.39], [2.76, 4.96, 35.15], [4.0, 1.44, 35.14], [1.27, 3.89, 33.62], [0.0, 0.39, 33.56], [2.25, 1.69, 33.29], [4.53, 5.22, 33.36], [5.02, 1.68, 31.49], [1.83, 5.3, 31.69], [4.06, 3.9, 31.36], [2.7, 0.44, 31.17], [0.15, 5.02, 29.94], [1.11, 1.4, 29.59], [4.45, 7.02, 29.45], [2.2, 3.55, 29.78]], "largest_force_eV_per_A": 0.023}, "notes_on_the_results": {"warnings": ["Ca₃V₂O₈'s bare levels, and so the dipole, are those of its partly filled plane, and may be far from a real surface's. So may the line-up, where the crystals hardly bond.", "The comparison with measurements had no search of the whole zone, and took every spin–orbit shift from r²SCAN, so it doesn't test how the edges of ZnAs are found here."]}, "run_times": ["structure search with the learned potential PET-MAD and D3 (113 atoms): 306 s on 16 vCPUs (AMD EPYC).", "r²SCAN+rVV10 potentials and edges of a bulk crystal in our DFT code, 2 runs (13 to 16 atoms): 6 to 7 s each on 16 vCPUs (AMD EPYC).", "HSE06 band edges of a bulk crystal in our DFT code, 2 runs (13 to 16 atoms): 10 to 13 s each on 16 vCPUs (AMD EPYC).", "r²SCAN+rVV10 relaxation of a slab in our DFT code, 3 runs (48 to 113 atoms): 47 to 478 s each on 16 vCPUs (Intel Xeon).", "r²SCAN+rVV10 single point of a slab in our DFT code, 3 runs (48 to 113 atoms): 21 to 290 s each on 16 vCPUs (AMD EPYC, Intel Xeon).", "HSE06 band edges of Ca₃V₂O₈, at listed points and over the zone, in our DFT code (13 atoms): 19 s on 16 vCPUs (AMD EPYC).", "HSE06 band edges of ZnAs, at listed points and over the zone, in our DFT code (16 atoms): 15 s on 16 vCPUs (AMD EPYC)."]}